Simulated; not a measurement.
{"formula": "RbPb2Cl5", "space_group": "P2_1/c", "property": "relaxed structure and ground state", "method": {"name": "PBE+D3", "program": "dft", "in_general": "The crystal is relaxed with density functional theory in a plane-wave PAW code, using PBE+D3, with spin. That is PBE, a GGA functional, with the D3(BJ) correction for dispersion forces. DFT starts from a learned potential's guess (PET-MAD or PET-OMat) where that lies near the starting structure, and from the starting structure too where the guess goes far. A few collinear magnetic orders are tried wherever a moment survives, and the relaxation keeps the starting symmetry unless such an order lowers it. All this is at 0 K, for perfectly ordered crystals, without zero-point energy, spin–orbit coupling or a Hubbard U.", "caveats": ["Spin–orbit coupling, which is left out, may narrow this gap. In our tests on 186 insulators with lead, pooled over methods from PBE and r²SCAN to hybrids and G₀W₀, it took 0.3 eV off the gap in the median, and up to 1.4."]}, "values": {"volume_Å3_per_atom": 28.24, "density_g_per_cm3": 4.98, "formation_energy_eV_per_atom": -1.537, "band_gap_eV": 3.62, "least_direct_gap_eV": 3.76, "magnetic_order": "none"}, "structure": {"cell": {"a": 8.997, "b": 7.985, "c": 12.577, "beta": 90.17}, "sites": [["Rb", "4e", 0.0101, 0.0584, 0.3314], ["Pb", "4e", 0.2494, 0.5634, 0.4944], ["Pb", "4e", 0.4937, -0.0122, 0.675], ["Cl", "4e", 0.0396, 0.1799, 0.0758], ["Cl", "4e", 0.2783, 0.1537, 0.8115], ["Cl", "4e", 0.2722, 0.6864, 0.7191], ["Cl", "4e", 0.2843, 0.5436, 0.9979], ["Cl", "4e", 0.4578, 0.1664, 0.0984]], "relaxed_in": "PBE+D3", "starting_structure": "a guess, made by putting other elements into another crystal's structure, and relaxing or resizing it with learned potentials", "before_relaxation": {"space_group": "P2_1/c", "cell": {"a": 9.014, "b": 8.106, "c": 12.666, "beta": 90.12}, "sites": [["Rb", "4e", 0.0114, 0.0579, 0.3317], ["Pb", "4e", 0.2475, 0.5637, 0.4949], ["Pb", "4e", 0.4895, 0.0015, 0.6751], ["Cl", "4e", 0.0392, 0.1801, 0.0738], ["Cl", "4e", 0.2688, 0.1462, 0.8108], ["Cl", "4e", 0.2717, 0.6862, 0.7178], ["Cl", "4e", 0.2874, 0.5456, 0.9974], ["Cl", "4e", 0.4582, 0.1634, 0.1008]]}}, "notes_on_the_results": {"notes": ["Relaxed RbPb₂Cl₅: space group P2_1/c, 32 atoms in the primitive cell, 28.24 Å³ per atom, 4.98 g/cm³", "Neighbours: Rb has 9 Cl at 3.27 to 3.73 Å. Pb1 has 7 Cl at 2.89 to 3.15 Å. Pb2 has 8 Cl at 2.91 to 3.37 Å. Cl1 has 2 Pb at 2.90 Å (105° apart) and 3 Rb (1 at 3.27, 1 at 3.37 and 1 at 3.73 Å). Cl2 has 3 Pb (1 at 2.89, 1 at 2.91 and 1 at 3.37 Å, the nearest two 105° apart) and 2 Rb at 3.34 and 3.58 Å. Cl3 and Cl4 have 3 Pb at 2.92 to 3.17 Å and 2 Rb at 3.32 to 3.42 Å. Cl5 has 4 Pb at 2.93 to 3.13 Å.", "Formation energy: −1.537 eV per atom, from bcc Rb (space group Im-3m), fcc Pb (space group Fm-3m) and Cl₂ molecules.", "Magnetism: no moments survive from a start with parallel spins.", "Band gap (PBE+D3): 3.62 eV, indirect, from Γ to a point near k = (0.07, 0.39, 0.39). The least direct gap is 3.76 eV, at a point near k = (0.1, 0.29, 0.2). Spin–orbit coupling, which is left out, may narrow this gap. In our tests on 186 insulators with lead, pooled over methods from PBE and r²SCAN to hybrids and G₀W₀, it took 0.3 eV off the gap in the median, and up to 1.4. Here k is in the reciprocal axes of the conventional cell."]}, "run_times": {"this_calculation": ["The learned potential PET-MAD, first guess at the structure, which DFT may not use (32 atoms): 14 s on 4 vCPUs (AMD EPYC).", "PBE+D3 single point (32 atoms, 12 k-points, spin-polarised): 24 s on 4 vCPUs (AMD EPYC).", "PBE+D3 relaxation, 2 runs (32 atoms): 10 s (12 k-points, 6 steps) and 14 s (48 k-points, 2 steps) on 16 vCPUs (AMD EPYC).", "PBE+D3 single point with band energies, 4 runs (32 atoms, 12 k-points): from 13 s (bands at 15 k-points) to 26 s (bands at 58 k-points) on 16 vCPUs, summing to 70 s.", "PBE+D3 single point with band energies (32 atoms, 12 k-points, bands at 8 k-points): 23 s on 4 vCPUs (AMD EPYC).", "s-dftd3, D3 dispersion energies at several volumes (32 atoms): 1 s on 4 vCPUs (AMD EPYC).", "Together these used 29 vCPU-minutes."]}}